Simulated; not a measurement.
{"formula": "Sr2Ca3As4", "space_group": "P2_1/c", "property": "effective masses", "method": {"name": "r²SCAN+rVV10 without spin–orbit coupling or phonons, as the bare bands' conductivity masses, averaged over each edge's carriers at 300 K", "program": "The DFT code and BoltzTraP2 26.3.1", "known_error": "In our tests against HSE06 with spin–orbit coupling, r²SCAN's mean masses were 8% off for the electrons of 12 semiconductors and 13% off for the holes of nine, which were mostly too light."}, "notes": ["A carrier's mass is the harmonic mean over directions.", "The distance to the next band is the least at one k-point, among the states within 0.1 eV of the edge.", "Coordinates of k are in the reciprocal axes of the conventional cell."], "caution": "The crystal's structure or ground state is in some doubt; see the notes after the results.", "values": {"electron_mass_mₑ": 0.84, "electron_masses_by_direction_mₑ": {"along b": 0.51, "at 4° from c": 0.68, "at 4° from the normal to the bc plane": 6.7}, "electron_density_of_states_mass_mₑ": 4.6, "effective_density_of_conduction_states_at_300_K_per_cm3": 2.5e+20, "conduction_bottom_at": "near k = (0.01, 0.47, −0.01)", "distance_to_the_next_conduction_band_eV": 0.0, "hole_mass_mₑ": 0.85, "hole_masses_by_direction_mₑ": {"at 11° from [10−1]": 0.43, "at 16° from [101]": 1.4, "along b": 2.0}, "hole_density_of_states_mass_mₑ": 1.5, "effective_density_of_valence_states_at_300_K_per_cm3": 4.6e+19, "valence_top_at": "near k = (0.01, 0, −0.36)", "distance_to_the_next_valence_band_eV": 0.0}, "structure": {"cell": {"a": 8.422, "b": 7.887, "c": 7.839, "beta": 113.66}, "sites": [["Sr", "4e", 0.3115, 0.1815, 0.451], ["Ca", "2a", 0, 0, 0], ["Ca", "4e", 0.2819, 0.6516, 0.2846], ["As", "4e", 0.0042, 0.1145, 0.6151], ["As", "4e", 0.3969, 0.5381, 0.6763]], "relaxed_in": "r²SCAN+rVV10", "starting_structure": "a guess, made by putting other elements into another crystal's structure, and relaxing or resizing it with learned potentials"}, "ground_state": {"method": "r²SCAN+rVV10", "program": "dft", "energy_above_hull_meV_per_atom": 0, "magnetic_order": "none"}, "notes_on_the_results": {"notes": ["The remaining notes are on the crystal's structure and ground state.", "At its size, the gap in r²SCAN+rVV10 is typically 20 to 40% too narrow, by our tests, and can be under half the real one."]}, "run_times": {"this_property": ["r²SCAN+rVV10 single point with band energies, 7 runs (18 atoms, 48 k-points): from 9 s (bands at 2 k-points) to 44 s (bands at 320 k-points) on 16 vCPUs (AMD EPYC), summing to 3.7 min.", "BoltzTraP2, band interpolation and Boltzmann transport (18 atoms, 5 bands, 793 irreducible k-points): 21 s on 4 vCPUs (AMD EPYC).", "Together these used 60 vCPU-minutes."]}}